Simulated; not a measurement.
{"formula": "Sc4NTe3", "space_group": "Cmmm", "property": "magnetic ground state among collinear orders", "method": {"name": "r²SCAN", "program": "dft", "known_error": "On metals with no moment on V to Ni or in an f shell in our tests, it told rightly whether a magnet has a net moment or is an antiferromagnet in 4 of 7, gave moments to 7 of 18 that have no magnetic order, and made weak magnets' moments several times too large. Its competing phases and elements may have used any of our builds. Put on one zero, their energies agreed within 0.13 meV per atom in nine of ten, but about one magnetic run in fifty ended in another state."}, "notes": ["The moments are spins alone, and a site's is that within a sphere whose radius is about 0.4 of its atom's shortest bond.", "A label such as Sc1 counts that element's sites, in the structure's order.", "The values with spin–orbit coupling rest on a further run, with no atom moved and the spins started along c. All the others leave it out.", "The polarisation is averaged over about 0.1 eV."], "caution": "Some of these results are doubtful; see the notes after them.", "structure": {"cell": {"a": 8.004, "b": 11.417, "c": 3.82}, "sites": [["Sc", "4g", 0.3068, 0, 0], ["Sc", "4j", 0, 0.3085, 0.5], ["N", "2c", 0.5, 0, 0.5], ["Te", "2d", 0, 0, 0.5], ["Te", "4e", 0.25, 0.25, 0]], "relaxed_in": "r²SCAN", "starting_structure": "a guess, made by putting other elements into a known structure and scaling its cell"}, "values": {"magnetic_order": "ferromagnetic", "kind_of_order_is_decided_in_this_method": false, "net_moment_μB_per_formula_unit": 0.33, "magnetisation_T": 0.022, "site_moments_μB": {"Sc1": 0.05, "Sc2": 0.03}, "spin_polarisation_at_fermi_level_percent": 11, "with_spin_orbit": {"net_spin_moment_μB_per_formula_unit": 0.48}, "without_it_on_the_same_k_points": {"net_spin_moment_μB_per_formula_unit": 0.48}, "list_of_orders": [{"order": "parallel spins", "energy_meV_per_magnetic_atom": -1.5}, {"order": "no moments", "energy_meV_per_magnetic_atom": 0}]}, "ground_state": {"method": "r²SCAN", "program": "dft", "energy_above_hull_meV_per_atom": 236}, "notes_on_the_results": {"notes": ["By their coarse meshes of k-points, the list's energies can be several meV off.", "The crystal's relaxation moved far from the starting structure.", "The magnetic order is undecided, since the lowest states are too close to rank with confidence. One of them has no moments, and the values are for another. The pairs that N or Te bridges at over 140° are Sc–N–Sc at 4.37 Å (180°) and 4.92 Å (180°); and Sc–Te–Sc at 5.69 to 7.04 Å (180°). DFT often gives a metal weak moments that the real one lacks, so this one's may not be real.", "No state is clearly lower than this one, of those found from eight collinear starts. The list's distances and energies, per Sc, are from rougher runs with fewer k-points, on the structure relaxed from parallel spins. With the full k-points, and relaxed only where that promised a gain, the best other state lies 0.7 meV per Sc higher. One rougher run, whose opposed spins are slight within the atomic spheres, ended 0.9 meV per Sc above parallel spins, and isn't counted among the other states.", "Its states at the Fermi level have no value with spin–orbit coupling, since the ground state and the further runs with it and without it don't all have the same net moment, which may or may not be the coupling's doing."]}}